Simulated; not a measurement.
{"material": "C2/m AlNbO₄(001) on P6₃mc ZnO(10-10)", "family": "junctions of semiconductors and insulators", "design": {"substrate": "ZnO", "film": "AlNbO4", "fit": 1}, "method": "One abrupt interface between two stoichiometric slabs in vacuum, at 0 K, with the film strained to the substrate. Indices are on the axes of each space group's standard setting. Each crystal was relaxed beforehand in r²SCAN+rVV10 in VASP. The learned potential PET-MAD ranked its faces and endings, and with D3 chose the arrangement, and but for magnetic metals and some other magnets set the film's thinning and inner displacements and each slab's far face, which DFT holds as they are. r²SCAN+rVV10 in our DFT code (PAW, 480 eV, dipole correction) relaxed up to 6 Å on each side of the interface, and the same atoms of each slab alone, for up to three pairs of endings. The values are those of the pair with the highest work of separation less the cost of its two cuts, which is the potential's less what the bare slabs gain in DFT. Band edges are those of the unstrained bulk crystals in HSE06, plus any spin–orbit shift from r²SCAN in VASP, lined up by the atoms' potentials in each slab's middle, and followed to the interface along any field there.", "check_against_measurements": {"summary": "The valence offsets were compared with published measurements on 103 pairs, whatever face was measured, and the conduction offsets on 40, many of them derived from measured gaps. They were 0.91 and 0.93 eV off (root mean square). Half of the valence offsets were within 0.38 eV, but 19 missed by over 1 eV, and the worst by 3.9 eV. Sorted afterwards, those with a face that is said to be made neutral by a partly filled plane, or with a warning of a field, did no better than predicting no change, and those with a gap of over 6 eV were about 1.2 eV off. The work and the dipole are unchecked. About a fifth of the library was added after this comparison: most of its magnets, ordered alloys and semimetals, every crystal of over 24 atoms, and those with Pr, Nd or a noble gas.", "properties": {"valence offset": {"bar": "missed, with a mean error in a change of 0.92 eV, against a bar of 0.35 and 1.76 for predicting no change", "least_change_taken_as_resolved": "0.95 eV"}, "conduction offset": {"bar": "missed, with a mean error in a change of 0.70 eV, against a bar of 0.35 and 1.42 for predicting no change", "least_change_taken_as_resolved": "0.95 eV"}}}, "known_limit": "Our DFT code often warns that a k-mesh, which is shifted off Γ, lacks the crystal's symmetry. For 107 bulk crystals with that warning, the HSE06 gaps were within 0.1 eV of VASP's. Its effect on the slabs is untested.", "warnings": ["Nothing tests how far the two crystals would react in time, or whether this interface could be grown. Other faces, endings or oxygen contents can give very different values."], "substrate": {"formula": "ZnO", "space_group": "P6_3mc", "lattice_lengths_A": [3.232, 3.232, 5.202], "face": "(10-10)", "cells_in_the_ending": 1, "outer_planes_before_relaxing": "ZnO, ZnO at 0.9 Å, ZnO at 2.8 Å", "on_the_relaxed_bare_face": "each element's outermost atom lies at a depth of 0.0 Å for O and 0.3 Å for Zn", "hse06_gap_eV": 2.52, "r2scan_rvv10_gap_without_spin_orbit_coupling_eV": 1.19, "spin_orbit_coupling_included": true, "bare_ionisation_energy_eV": 7.07, "bare_electron_affinity_eV": 4.55}, "film": {"formula": "AlNbO4", "space_group": "C2/m", "lattice_lengths_A": [12.107, 3.755, 6.469], "face": "(001)", "cells_in_the_ending": 1, "outer_planes_before_relaxing": "AlO₂, NbO at 0.5 Å, O at 2.1 Å, O at 2.4 Å", "on_the_relaxed_bare_face": "each element's outermost atom lies at a depth of 0.0 Å for O, 0.3 Å for Al and 0.6 Å for Nb", "note": "The lattice lengths are the unstrained crystal's, and the bare levels the strained film's.", "hse06_gap_eV": 5.12, "r2scan_rvv10_gap_without_spin_orbit_coupling_eV": 4.04, "spin_orbit_coupling_included": true, "bare_ionisation_energy_eV": 8.37, "bare_electron_affinity_eV": 3.26}, "fit": "3 cells of AlNbO₄(001) on 4 of ZnO(10-10), with [110] along [1-210], in 67.3 Å² and 236 atoms; the film is strained by +2.1% and −3.4% in the plane and +0.5% along its normal", "values": {"valence_offset_eV": -1.73, "conduction_offset_eV": 0.86, "work_of_separation_J_per_m2": 1.11, "shortest_distance_across_A": 1.87, "interface_dipole_eV": -0.43, "alignment": "straddling (type I), with the lower conduction edge in ZnO and the higher valence edge in ZnO"}, "standard_errors": {}, "definitions": {"valence_offset_eV": "The film's valence edge less the substrate's.", "conduction_offset_eV": "The film's conduction edge less the substrate's.", "work_of_separation_J_per_m2": "The energy to part the interface into two relaxed slabs, with the film still strained.", "shortest_distance_across_A": "The shortest distance between an atom of the substrate and one of the film.", "interface_dipole_eV": "How far joining raises the film's levels against the substrate's, from where a common vacuum level puts them."}, "search": ["the learned potential PET-MAD, with D3's dispersion, relaxed 32 placings, and has a work of separation of 1.08 J/m² for this one", "ZnO ends, before relaxing and in one cell of its face, in ZnO, ZnO at 0.9 Å, ZnO at 2.8 Å", "AlNbO₄ ends, before relaxing and in one cell of its face, in AlO₂, NbO at 0.5 Å, O at 2.1 Å, O at 2.4 Å"], "other_endings": [], "bonding": "shortest distance across 1.87 Å (Al–O, the film's atom first); contacts within 1.17 times their covalent radii and 0.7 Å of both atoms' shortest: Al–O 1.5 per nm² at 1.87 Å, O–Zn 5.9 per nm² at 2.06–2.13 Å, Nb–O 3.0 per nm² at 2.37–2.66 Å", "structure": {"cell_A": [[-6.464, 0.0, 0.0], [-3.232, -10.404, 0.0], [0.0, 0.0, 53.76]], "symbols": "Zn O Zn O Zn O Zn O Zn O Zn O Zn O Zn O Zn O Zn O Zn O Zn O Zn O Zn O Zn O Zn O Zn O Zn O Zn O Zn O Zn O Zn O Zn O Zn O Zn O Zn O Zn O Zn O Zn O Zn O Zn O Zn O Zn O Zn O Zn O Zn O Zn O Zn O Zn O Zn O Zn O Zn O Zn O Zn O Zn O Zn O Zn O Zn O Zn O Zn O Zn O Zn O Zn O Zn O Zn O Zn O Zn O Zn O Zn O Zn O Zn O Zn O Zn O Zn O O O Al O Nb O O Nb O Al O O O O Al O Nb O O Nb O Al O O O O Al O Nb O O Nb O Al O O O O Al O Nb O O Nb O Al O O O O Al O Nb O O Nb O Al O O O O Al O Nb O O Nb O Al O O O O Al O Nb O O Nb O Al O O O O Al O Nb O O Nb O Al O O O O Al O Nb O O Nb O Al O O", "substrate_atoms": 128, "positions_from_the_learned_potential_A": [[-4.86, -5.38, 7.56], [-4.85, -1.99, 7.23], [-3.23, -2.59, 8.04], [-3.24, -4.56, 8.16], [-3.23, -5.21, 10.07], [-3.23, -1.97, 9.99], [-4.85, -2.58, 10.91], [-4.85, -4.56, 10.94], [-4.85, -5.2, 12.8], [-4.85, -1.97, 12.8], [-3.23, -2.6, 13.73], [-3.23, -4.57, 13.73], [-3.23, -5.2, 15.6], [-3.23, -1.97, 15.6], [-4.85, -2.6, 16.53], [-4.85, -4.57, 16.53], [-4.85, -5.2, 18.39], [-4.85, -1.97, 18.39], [-3.23, -2.6, 19.33], [-3.23, -4.57, 19.33], [-3.23, -5.2, 21.19], [-3.23, -1.97, 21.19], [-4.85, -2.6, 22.13], [-4.85, -4.57, 22.13], [-4.81, -5.17, 24.02], [-4.87, -1.95, 23.99], [-6.47, -2.6, 24.92], [-6.45, -4.56, 24.9], [-3.05, -5.15, 26.78], [-3.25, -1.91, 26.72], [-4.83, -2.69, 27.51], [-4.7, -4.54, 27.41], [-8.09, -5.38, 7.56], [-1.62, -1.99, 7.23], [-6.47, -2.59, 8.04], [-6.47, -4.56, 8.16], [-6.47, -5.21, 10.07], [-6.47, -1.97, 9.99], [-1.62, -2.58, 10.91], [-1.62, -4.56, 10.94], [-1.62, -5.2, 12.8], [-1.62, -1.97, 12.8], [-6.46, -2.6, 13.73], [-6.46, -4.57, 13.73], [-6.46, -5.2, 15.6], [-6.46, -1.97, 15.6], [-1.62, -2.6, 16.53], [-1.62, -4.57, 16.53], [-1.62, -5.2, 18.39], [-1.62, -1.97, 18.39], [-6.46, -2.6, 19.33], [-6.46, -4.57, 19.33], [-6.46, -5.2, 21.19], [-6.46, -1.97, 21.19], [-1.62, -2.6, 22.13], [-1.62, -4.57, 22.13], [-8.03, -5.21, 23.98], [-1.61, -1.95, 23.98], [-3.24, -2.59, 24.87], [-3.16, -4.55, 24.86], [-6.34, -5.2, 26.81], [-6.48, -1.92, 26.82], [-1.66, -2.62, 27.59], [-1.46, -4.57, 27.75], [-1.62, -0.17, 7.56], [-4.85, -7.19, 7.23], [-3.23, -7.8, 8.04], [-3.24, -9.76, 8.16], [-6.47, -0.01, 10.07], [-3.23, -7.17, 9.99], [-4.85, -7.78, 10.91], [-4.85, -9.76, 10.94], [-4.85, -10.4, 12.8], [-4.85, -7.18, 12.8], [-3.23, -7.8, 13.73], [-3.23, -9.78, 13.73], [-3.23, -10.4, 15.6], [-3.23, -7.18, 15.6], [-4.85, -7.8, 16.53], [-4.85, -9.78, 16.53], [-4.85, -10.4, 18.39], [-4.85, -7.18, 18.39], [-3.23, -7.8, 19.33], [-3.23, -9.78, 19.33], [-3.23, -10.4, 21.19], [-3.23, -7.18, 21.19], [-4.85, -7.8, 22.13], [-4.85, -9.78, 22.13], [-4.9, -10.39, 24.01], [-4.84, -7.15, 23.96], [-6.42, -7.81, 24.89], [-6.51, -9.78, 24.97], [-3.34, -10.36, 26.84], [-3.23, -7.13, 26.71], [-4.75, -7.9, 27.67], [-5.0, -9.88, 27.82], [-4.86, -0.17, 7.56], [-8.08, -7.19, 7.23], [-6.47, -7.8, 8.04], [-6.47, -9.76, 8.16], [-3.23, -0.01, 10.07], [-6.47, -7.17, 9.99], [-8.08, -7.78, 10.91], [-8.08, -9.76, 10.94], [-8.08, -10.4, 12.8], [-8.08, -7.18, 12.8], [-6.46, -7.8, 13.73], [-6.46, -9.78, 13.73], [-6.46, -10.4, 15.6], [-6.46, -7.18, 15.6], [-8.08, -7.8, 16.53], [-8.08, -9.78, 16.53], [-8.08, -10.4, 18.39], [-8.08, -7.18, 18.39], [-6.46, -7.8, 19.33], [-6.46, -9.78, 19.33], [-6.46, -10.4, 21.19], [-6.46, -7.18, 21.19], [-8.08, -7.8, 22.13], [-8.08, -9.78, 22.13], [-8.12, -10.38, 24.01], [-8.05, -7.19, 23.99], [-3.23, -7.8, 24.86], [-3.28, -9.77, 24.95], [-6.66, -10.35, 26.89], [-6.32, -7.19, 26.76], [-8.03, -7.71, 27.43], [-8.27, -9.61, 27.74], [-6.09, -0.35, 46.53], [-2.34, -1.46, 46.44], [-4.6, -10.26, 46.18], [-6.57, -9.65, 46.36], [-4.41, -0.82, 45.91], [-4.54, -10.29, 44.39], [-4.53, -0.79, 44.12], [-4.66, -10.24, 42.6], [-2.53, -1.4, 42.39], [-4.42, -0.82, 42.27], [-6.75, -9.6, 42.04], [-6.18, -0.3, 42.01], [-4.84, -10.2, 40.31], [-4.29, -0.86, 40.27], [-6.6, -9.66, 40.06], [-6.34, -2.13, 39.89], [-6.37, -0.22, 39.68], [-6.45, -9.73, 38.23], [-6.52, -0.18, 37.89], [-6.6, -9.68, 36.44], [-4.47, -0.84, 36.23], [-6.37, -0.25, 36.06], [-6.53, -2.1, 35.84], [-4.89, -10.12, 35.81], [-6.78, -9.61, 33.98], [-6.21, -0.28, 34.07], [-6.38, -2.13, 33.91], [-1.79, -1.57, 33.74], [-5.05, -10.08, 33.4], [-6.13, -2.05, 32.08], [-5.02, -10.14, 31.61], [-6.37, -2.13, 30.33], [-6.46, -0.26, 29.8], [-5.05, -10.14, 29.66], [-1.98, -1.72, 29.48], [-4.7, -2.62, 29.59], [-8.25, -7.29, 46.53], [-4.5, -8.39, 46.44], [-3.52, -6.79, 46.18], [-5.5, -6.19, 46.36], [-6.57, -7.76, 45.91], [-3.46, -6.82, 44.39], [-6.68, -7.72, 44.12], [-3.58, -6.78, 42.6], [-4.69, -8.34, 42.39], [-6.58, -7.76, 42.27], [-5.67, -6.14, 42.04], [-8.34, -7.24, 42.01], [-3.76, -6.73, 40.31], [-6.44, -7.8, 40.27], [-5.52, -6.19, 40.06], [-8.5, -9.07, 39.89], [-8.52, -7.16, 39.68], [-5.38, -6.26, 38.23], [-8.67, -7.12, 37.89], [-5.52, -6.21, 36.44], [-6.63, -7.77, 36.23], [-8.52, -7.18, 36.06], [-8.68, -9.03, 35.84], [-3.82, -6.65, 35.81], [-5.71, -6.13, 34.15], [-8.39, -7.24, 34.09], [-8.54, -9.08, 33.78], [-3.99, -8.51, 33.72], [-4.01, -6.61, 33.58], [-8.54, -9.02, 31.89], [-4.28, -6.55, 31.81], [-8.46, -9.11, 30.07], [-8.13, -7.28, 29.45], [-4.2, -6.41, 30.07], [-4.09, -8.15, 29.58], [-6.77, -9.71, 29.88], [-7.17, -3.82, 46.53], [-3.42, -4.92, 46.44], [-2.45, -3.32, 46.18], [-4.42, -2.72, 46.36], [-5.49, -4.29, 45.91], [-2.38, -3.35, 44.39], [-5.6, -4.25, 44.12], [-2.5, -3.31, 42.6], [-3.61, -4.87, 42.39], [-5.5, -4.29, 42.27], [-4.59, -2.67, 42.04], [-7.26, -3.77, 42.01], [-2.69, -3.26, 40.31], [-5.36, -4.33, 40.27], [-4.44, -2.72, 40.06], [-7.42, -5.6, 39.89], [-7.45, -3.69, 39.68], [-4.3, -2.79, 38.23], [-7.59, -3.65, 37.89], [-4.44, -2.75, 36.44], [-5.55, -4.3, 36.23], [-7.44, -3.71, 36.06], [-7.6, -5.57, 35.84], [-2.74, -3.18, 35.81], [-4.63, -2.69, 34.18], [-7.29, -3.77, 34.05], [-7.46, -5.64, 33.83], [-2.88, -5.03, 33.66], [-2.92, -3.12, 33.58], [-7.38, -5.87, 31.97], [-3.23, -2.9, 31.82], [-7.5, -5.61, 30.19], [-7.49, -3.67, 30.37], [-2.97, -3.18, 30.11], [-3.08, -5.02, 29.94], [-5.79, -5.88, 29.57]], "relaxed_positions_A": [[-4.86, -5.38, 7.56], [-4.85, -1.99, 7.23], [-3.23, -2.59, 8.04], [-3.24, -4.56, 8.16], [-3.23, -5.21, 10.07], [-3.23, -1.97, 9.99], [-4.85, -2.58, 10.91], [-4.85, -4.56, 10.94], [-4.85, -5.2, 12.8], [-4.85, -1.97, 12.8], [-3.23, -2.6, 13.73], [-3.23, -4.57, 13.73], [-3.23, -5.2, 15.6], [-3.23, -1.97, 15.6], [-4.85, -2.6, 16.53], [-4.85, -4.57, 16.53], [-4.85, -5.2, 18.39], [-4.85, -1.97, 18.39], [-3.23, -2.6, 19.33], [-3.23, -4.57, 19.33], [-3.23, -5.2, 21.19], [-3.23, -1.97, 21.19], [-4.85, -2.6, 22.13], [-4.85, -4.57, 22.13], [-4.81, -5.17, 24.01], [-4.87, -1.96, 23.99], [-6.47, -2.61, 24.91], [-6.45, -4.57, 24.9], [-3.06, -5.16, 26.78], [-3.24, -1.92, 26.73], [-4.83, -2.71, 27.51], [-4.71, -4.56, 27.45], [-8.09, -5.38, 7.56], [-1.62, -1.99, 7.23], [-6.47, -2.59, 8.04], [-6.47, -4.56, 8.16], [-6.47, -5.21, 10.07], [-6.47, -1.97, 9.99], [-1.62, -2.58, 10.91], [-1.62, -4.56, 10.94], [-1.62, -5.2, 12.8], [-1.62, -1.97, 12.8], [-6.46, -2.6, 13.73], [-6.46, -4.57, 13.73], [-6.46, -5.2, 15.6], [-6.46, -1.97, 15.6], [-1.62, -2.6, 16.53], [-1.62, -4.57, 16.53], [-1.62, -5.2, 18.39], [-1.62, -1.97, 18.39], [-6.46, -2.6, 19.33], [-6.46, -4.57, 19.33], [-6.46, -5.2, 21.19], [-6.46, -1.97, 21.19], [-1.62, -2.6, 22.13], [-1.62, -4.57, 22.13], [-8.03, -5.21, 23.97], [-1.61, -1.95, 23.99], [-3.24, -2.6, 24.87], [-3.16, -4.56, 24.87], [-6.35, -5.2, 26.81], [-6.47, -1.93, 26.81], [-1.65, -2.63, 27.58], [-1.47, -4.58, 27.77], [-1.62, -0.17, 7.56], [-4.85, -7.19, 7.23], [-3.23, -7.8, 8.04], [-3.24, -9.76, 8.16], [-6.47, -0.01, 10.07], [-3.23, -7.17, 9.99], [-4.85, -7.78, 10.91], [-4.85, -9.76, 10.94], [-4.85, -10.4, 12.8], [-4.85, -7.18, 12.8], [-3.23, -7.8, 13.73], [-3.23, -9.78, 13.73], [-3.23, -10.4, 15.6], [-3.23, -7.18, 15.6], [-4.85, -7.8, 16.53], [-4.85, -9.78, 16.53], [-4.85, -10.4, 18.39], [-4.85, -7.18, 18.39], [-3.23, -7.8, 19.33], [-3.23, -9.78, 19.33], [-3.23, -10.4, 21.19], [-3.23, -7.18, 21.19], [-4.85, -7.8, 22.13], [-4.85, -9.78, 22.13], [-4.9, -10.39, 24.01], [-4.85, -7.15, 23.96], [-6.43, -7.82, 24.88], [-6.51, -9.78, 24.98], [-3.33, -10.37, 26.83], [-3.26, -7.14, 26.71], [-4.79, -7.92, 27.65], [-4.99, -9.89, 27.8], [-4.86, -0.17, 7.56], [-8.08, -7.19, 7.23], [-6.47, -7.8, 8.04], [-6.47, -9.76, 8.16], [-3.23, -0.01, 10.07], [-6.47, -7.17, 9.99], [-8.08, -7.78, 10.91], [-8.08, -9.76, 10.94], [-8.08, -10.4, 12.8], [-8.08, -7.18, 12.8], [-6.46, -7.8, 13.73], [-6.46, -9.78, 13.73], [-6.46, -10.4, 15.6], [-6.46, -7.18, 15.6], [-8.08, -7.8, 16.53], [-8.08, -9.78, 16.53], [-8.08, -10.4, 18.39], [-8.08, -7.18, 18.39], [-6.46, -7.8, 19.33], [-6.46, -9.78, 19.33], [-6.46, -10.4, 21.19], [-6.46, -7.18, 21.19], [-8.08, -7.8, 22.13], [-8.08, -9.78, 22.13], [-8.12, -10.39, 24.0], [-8.06, -7.19, 23.99], [-3.24, -7.8, 24.86], [-3.28, -9.78, 24.95], [-6.66, -10.37, 26.89], [-6.36, -7.2, 26.76], [-8.05, -7.72, 27.42], [-8.27, -9.61, 27.76], [-6.09, -0.35, 46.52], [-2.34, -1.46, 46.44], [-4.59, -10.26, 46.18], [-6.57, -9.65, 46.36], [-4.41, -0.82, 45.91], [-4.53, -10.29, 44.39], [-4.52, -0.79, 44.12], [-4.65, -10.24, 42.6], [-2.53, -1.4, 42.38], [-4.42, -0.82, 42.27], [-6.74, -9.6, 42.04], [-6.18, -0.3, 42.01], [-4.84, -10.2, 40.31], [-4.28, -0.86, 40.27], [-6.59, -9.66, 40.06], [-6.34, -2.13, 39.89], [-6.36, -0.22, 39.68], [-6.45, -9.73, 38.23], [-6.51, -0.18, 37.89], [-6.59, -9.68, 36.44], [-4.47, -0.84, 36.23], [-6.36, -0.25, 36.06], [-6.52, -2.1, 35.84], [-4.89, -10.12, 35.81], [-6.77, -9.61, 34.0], [-6.2, -0.29, 34.07], [-6.38, -2.13, 33.9], [-1.78, -1.58, 33.75], [-5.05, -10.08, 33.41], [-6.13, -2.05, 32.08], [-5.02, -10.13, 31.62], [-6.38, -2.13, 30.33], [-6.45, -0.25, 29.82], [-5.01, -10.07, 29.66], [-1.94, -1.72, 29.49], [-4.69, -2.6, 29.59], [-8.24, -7.29, 46.52], [-4.49, -8.39, 46.44], [-3.52, -6.79, 46.18], [-5.49, -6.19, 46.36], [-6.56, -7.76, 45.91], [-3.45, -6.82, 44.39], [-6.67, -7.72, 44.12], [-3.58, -6.78, 42.6], [-4.68, -8.34, 42.38], [-6.57, -7.76, 42.27], [-5.67, -6.14, 42.04], [-8.33, -7.24, 42.01], [-3.76, -6.73, 40.31], [-6.44, -7.8, 40.27], [-5.52, -6.19, 40.06], [-8.49, -9.07, 39.89], [-8.52, -7.16, 39.68], [-5.37, -6.26, 38.23], [-8.67, -7.12, 37.89], [-5.51, -6.21, 36.44], [-6.62, -7.77, 36.23], [-8.51, -7.18, 36.06], [-8.68, -9.03, 35.84], [-3.81, -6.65, 35.81], [-5.71, -6.13, 34.15], [-8.39, -7.24, 34.09], [-8.53, -9.08, 33.77], [-3.98, -8.51, 33.72], [-4.0, -6.61, 33.57], [-8.53, -9.02, 31.89], [-4.25, -6.57, 31.8], [-8.44, -9.12, 30.07], [-8.22, -7.28, 29.45], [-4.19, -6.44, 30.06], [-4.14, -8.2, 29.59], [-6.75, -9.7, 29.88], [-7.16, -3.82, 46.52], [-3.41, -4.92, 46.44], [-2.44, -3.32, 46.18], [-4.41, -2.72, 46.36], [-5.48, -4.29, 45.91], [-2.38, -3.35, 44.39], [-5.6, -4.25, 44.12], [-2.5, -3.31, 42.6], [-3.61, -4.87, 42.38], [-5.5, -4.29, 42.27], [-4.59, -2.67, 42.04], [-7.25, -3.77, 42.01], [-2.68, -3.26, 40.31], [-5.36, -4.33, 40.27], [-4.44, -2.72, 40.06], [-7.41, -5.6, 39.89], [-7.44, -3.69, 39.68], [-4.29, -2.79, 38.23], [-7.59, -3.65, 37.89], [-4.43, -2.75, 36.44], [-5.55, -4.3, 36.23], [-7.44, -3.71, 36.06], [-7.6, -5.57, 35.84], [-2.73, -3.18, 35.81], [-4.63, -2.69, 34.18], [-7.28, -3.77, 34.04], [-7.46, -5.64, 33.81], [-2.87, -5.03, 33.66], [-2.92, -3.12, 33.57], [-7.38, -5.87, 31.97], [-3.18, -2.91, 31.81], [-7.5, -5.62, 30.19], [-7.47, -3.69, 30.35], [-2.97, -3.19, 30.09], [-3.09, -5.02, 29.95], [-5.8, -5.95, 29.56]], "largest_force_eV_per_A": 0.026}, "run_times": ["structure search with the learned potential PET-MAD and D3 (236 atoms): 632 s on 16 vCPUs (AMD EPYC).", "r²SCAN+rVV10 potentials and edges of a bulk crystal in our DFT code, 2 runs (4 to 12 atoms): 4 to 6 s each on 16 vCPUs (AMD EPYC).", "HSE06 band edges of a bulk crystal in our DFT code, 2 runs (4 to 12 atoms): 10 to 13 s each on 16 vCPUs (AMD EPYC, Intel Xeon).", "r²SCAN+rVV10 relaxation of a slab in our DFT code, 3 runs (108 to 236 atoms): 84 to 1,303 s each on 16 vCPUs (AMD EPYC).", "r²SCAN+rVV10 single point of a slab in our DFT code, 3 runs (108 to 236 atoms): 42 to 246 s each on 16 vCPUs (AMD EPYC)."]}